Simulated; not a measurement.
{"reaction": "Ir(CH2CHCH2)(CO)3 + Al(CH3)3 → Ir(CH3)(CO)3 + Al(CH2CHCH2)(CH3)2", "what": "Exchange of ligands in the gas: CH2CHCH2 on Ir changes places with CH3 on the Al of Al(CH3)3.", "abbreviations": {"CH2CHCH2": "allyl"}, "about": "One reaction of two uncharged molecules in the gas. The first is a precursor for atomic layer or chemical vapour deposition, a fragment of one or the product of its earlier exchanges, and the other a co-reactant, etchant, by-product or radical that it may meet. Such reactions run where doses overlap, and are only analogues of those on a surface. The reaction was listed by rule, so the same pair may react faster in another way, and its molecules may never have been made. Each is taken as a monomer, though some, such as BH3 and many of Al's, dimerise. Formulas show which atoms are joined, and no multiple bonds.", "method": {"program": "PySCF 2.15.1, in Gaussian basis sets with density fitting. Elements beyond Kr have scalar-relativistic core potentials, and lighter ones no relativity.", "search": "The learned potential OrbMol-v2 searched each molecule's shapes, conformers and spins. It sought the path from random guesses with the bonds half made, and by drawing the free molecules together, and followed each saddle down on both sides. Isomers of one complex are taken to interconvert freely.", "structures": "The lowest few forms of each molecule and the lowest path's saddles were relaxed in ωB97X-D3(BJ), in def2-TZVP with def2-SVP on C and H. So were that path's intermediates, and the reactants' complex and the deepest one where the potential binds them by over 34 kJ/mol, in one whole spin. That functional also gave the harmonic vibrations (by finite differences), the dipoles, the Mayer bond orders and the Hirshfeld charges, whose free atoms are spherical, spin-restricted Hartree–Fock ones.", "energies": "Single points on those structures in def2-TZVPD, with no counterpoise correction. ωB97M-V is the main method, and each molecule has the spin that is lowest in it. Open shells are unrestricted, and so is a singlet saddle, pair's complex or molecule with a partly filled d shell, where ωB97X-D3(BJ) finds that lower. Those states were tested for stability only in that functional, from which the others start. The d⁰ molecules of Cr, Ru and Os were tested too, unless a doubt says otherwise, but are taken as open shells only where all four functionals prefer that by 8 kJ/mol or more, since exact exchange favours it. Other singlet molecules are restricted and untested. r²SCAN has no exact exchange, and usually puts barriers too low. Spin–orbit coupling is left out, but for the levels of free O, OH and halogen atoms, which are from separate first-order PBE0 runs in our DFT code.", "CCSD(T)": "On restricted Hartree–Fock orbitals with a frozen core, in def2-TZVPP, plus MP2's change on going to def2-QZVPP. It isn't extrapolated to a complete basis. Transition metals' outer s and p shells, and the d shells of Ga to Br and In to I, are correlated in these valence bases with no counterpoise correction, which overbinds their saddles and complexes (by up to 26 kJ/mol, or 39%, in a few tests in MP2).", "thermal_terms": "Ideal gases at 1 bar, of rigid rotors with unscaled harmonic vibrations, each in one conformer. The entropy of modes under about 100 cm⁻¹ is damped by Grimme's formula. All the methods share these terms.", "rates": "Transition-state theory from the free reactants over each saddle, with Eckart's tunnelling. That is in series with their meeting, as hard spheres 5 Å across, and with the products' parting, by detailed balance with such a meeting (or for a single product, with its falling apart at kT/h). They're forward rates, in the limit of high pressure, with any complex in a steady state. An error of 10 kJ/mol changes one eightfold at 300 °C. The shared entropies' error can be tenfold too, and isn't in the spread."}, "known_errors": ["Against measurements on small molecules, ωB97M-V missed three of our five marks. Its reaction enthalpies are off by 7 kJ/mol on average (8%) in 27 cases with no transition metal, which passed, and by 20 (24%) in 14 with one, which missed. Its 16 rates of abstraction are off threefold on average, which passed. Its 12 other rates are off twentyfold, and their changes between like cases by 106%, which missed. The worst are its only two of transition metals: Ti(NMe2)4 with NH3 is ten million times too slow, for no known reason, and Fe(CO)4 with H2, which changes spin, 20,000 times too fast. Its 20 activation energies are off by 7 kJ/mol (42%), which missed. In that order CCSD(T), which lacks that Ti case, is off by 6%, 16%, elevenfold, eightfold and 21%. Four more cases have no calculated rate. Nearly all the rates are of silanes and germanes, and none is of Mo, W, Ru, Rh or Ir, nor of an exchange between centres, a silylation, an addition to an oxo or a transfer of O.", "In 47 random cases with a rate, most of them small, a separate search from other random starts gave one over ten times higher in 1 (2%), by 300,000 times, and over ten times lower in 2.", "DFT refines only the potential's lowest saddle for a stage, unless that fails. "], "molecules": {"Ir(CH2CHCH2)(CO)3": {"spin": "singlet", "reacting_bonds": ["Ir–C 2.13 Å, order 0.48; summed over that group's 3 donor atoms, 1.79"], "charges_e": ["Ir +0.07"], "dipole_D": 1.85, "symmetry_number": 1}, "Al(CH3)3": {"spin": "singlet", "reacting_bonds": ["Al–C 1.96 Å, order 1.05"], "dipole_D": 0.01, "symmetry_number": 6}, "Ir(CH3)(CO)3": {"spin": "singlet", "reacting_bonds": ["Ir–C 2.14 Å, order 0.82"], "charges_e": ["Ir -0.03"], "dipole_D": 0.14, "symmetry_number": 2}, "Al(CH2CHCH2)(CH3)2": {"spin": "singlet", "reacting_bonds": ["Al–C 2.00 Å, order 0.89; summed over that group's 3 donor atoms, 1.48"], "charges_e": ["Al +0.49"], "dipole_D": 0.7, "symmetry_number": 1}}, "reaction_enthalpy_at_298_K_kJ_mol": {"ωB97M-V": 47.2, "PW6B95-D3(BJ)": 36.7, "PBE0-D3(BJ)": 46.5, "r²SCAN-D4": 43.9, "CCSD(T)": 55.1, "range": "18.4 kJ/mol, 40% of their mean size", "signs": "agree"}, "of_which_zero_point_kJ_mol": 0.9, "reaction_entropy_at_298_K_J_mol_K": 21.8, "ωB97M-V_reaction_free_energy_at_1_bar_kJ_mol": {"100 °C": 38.7, "200 °C": 35.9, "300 °C": 33.1, "400 °C": 30.2}, "paths": [{"whole_spin": "singlet", "tries": 176, "path": "The lowest found. A lower one may exist.", "stages": [{"saddle_between": "the reactants' complex and the products' complex, by descents in DFT", "imaginary_mode_cm-1": "172i", "enthalpy_over_the_free_reactants_at_298_K_kJ_mol": {"ωB97M-V": 64.7, "PW6B95-D3(BJ)": 58.2, "PBE0-D3(BJ)": 48.7, "r²SCAN-D4": 42.7, "range": "22.0 kJ/mol, 41% of their mean size", "signs": "agree"}, "of_which_zero_point_kJ_mol": 5.9, "entropy_at_298_K_J_mol_K": -192.3, "parting": ["Ir–C 2.23 Å, order 0.61; summed over that group's 3 donor atoms, 0.70", "Al–C 2.20 Å, order 0.54"], "forming": ["Ir–C 2.25 Å, order 0.54", "Al–C 2.15 Å, order 0.61; summed over that group's 3 donor atoms, 0.74"], "charge_on_the_first_reactants_atoms_e": -0.01, "structure_Å": "Ir 0.00 0.00 0.00; C 0.38 1.15 1.87; H 1.46 1.18 2.11; H 0.00 2.15 1.65; C -0.40 0.48 2.87; H -1.49 0.63 2.81; C 0.06 -0.36 3.88; H 1.13 -0.30 4.13; H -0.62 -0.54 4.72; C -1.68 0.90 -0.10; O -2.66 1.50 -0.15; C -0.36 -1.07 -1.52; O -0.57 -1.74 -2.42; C 1.72 0.65 -0.60; O 2.70 1.12 -0.98; Al -0.01 -2.42 3.27; C 1.52 -3.34 4.05; H 1.43 -3.42 5.15; H 1.60 -4.37 3.66; H 2.48 -2.84 3.84; C 0.38 -1.87 1.18; H -0.67 -1.85 1.51; H 0.65 -2.80 0.65; H 1.20 -1.48 1.81; C -1.84 -3.08 3.49; H -1.98 -4.06 3.01; H -2.60 -2.40 3.07; H -2.09 -3.22 4.56"}], "lowest_complexes_found": [{"what": "the reactants' complex", "enthalpy_over_the_free_reactants_at_298_K_kJ_mol": {"ωB97M-V": -50.2, "PW6B95-D3(BJ)": -48.5, "PBE0-D3(BJ)": -43.2, "r²SCAN-D4": -37.1, "range": "13.1 kJ/mol, 29% of their mean size", "signs": "agree"}, "entropy_at_298_K_J_mol_K": -192.2, "parting": ["Ir–C 2.16 Å, order 0.47; summed over that group's 3 donor atoms, 1.81", "Al–C 1.98 Å, order 1.08"], "forming": ["Ir–C 3.82 Å, order 0.00", "Al–C 3.08 Å, order 0.00"], "charge_on_the_first_reactants_atoms_e": 0.36}]}], "rates": {"°C": [100, 200, 300, 400], "log10_rate_constant_cm3_per_molecule_and_s": {"ωB97M-V": [-25.5, -23.4, -22.0, -21.0], "PW6B95-D3(BJ)": [-24.6, -22.7, -21.4, -20.4], "PBE0-D3(BJ)": [-23.3, -21.6, -20.5, -19.7], "r²SCAN-D4": [-22.4, -21.0, -20.0, -19.3], "range": [3.1, 2.4, 2.0, 1.7]}, "ωB97M-V_log10_chance_per_collision": [-16.0, -13.9, -12.5, -11.5], "ωB97M-V_limited_at_300_°C_by": "a saddle", "ωB97M-V_tunnelling_factor_at_the_highest_saddle": [1.0, 1.0, 1.0, 1.0]}, "doubts": ["Some of these results are doubtful; see the notes after them."], "notes_on_the_results": {"doubts": ["On the potential the singlet saddle's descent towards the reactants stops in a strained form, about 24 kJ/mol over them. The way between the two wasn't sought, so the barrier may be higher.", "DFT didn't confirm the potential's lowest saddle for a stage of the singlet path, so the one given is from its next, which was up to 39 kJ/mol higher."]}, "run_times": ["search over shapes, conformers and spins, with the learned potential OrbMol-v2, 4 runs (11 to 17 atoms): 26 to 109 s each on 4 vCPUs (AMD EPYC).", "ωB97X-D3(BJ) relaxations and vibrations, and single points in four functionals, in PySCF, 3 runs (11 to 17 atoms): 401 to 1,408 s each on 8 vCPUs (AMD EPYC).", "ωB97X-D3(BJ) relaxations and vibrations, and single points in four functionals, in PySCF (13 atoms): 320 s on 4 vCPUs (AMD EPYC).", "search for a reaction's path, with the learned potential OrbMol-v2, 2 runs (28 atoms): 1,841 to 2,052 s each on 16 vCPUs (AMD EPYC).", "ωB97X-D3(BJ) saddle search and vibrations, and single points in four functionals, in PySCF (28 atoms): 21,172 s on 16 vCPUs (AMD EPYC).", "ωB97X-D3(BJ) relaxation of a complex, its vibrations, and single points in four functionals, in PySCF (28 atoms): 4,204 s on 16 vCPUs (AMD EPYC).", "CCSD(T) in a triple-zeta basis, and MP2 in that and a quadruple-zeta one, in PySCF (15 atoms): 4,898 s on 32 vCPUs (AMD EPYC).", "CCSD(T) in a triple-zeta basis, and MP2 in that and a quadruple-zeta one, in PySCF (13 atoms): 398 s on 8 vCPUs (AMD EPYC).", "CCSD(T) in a triple-zeta basis, and MP2 in that and a quadruple-zeta one, in PySCF, 2 runs (11 to 17 atoms): 924 to 1,770 s each on 16 vCPUs (AMD EPYC)."]}